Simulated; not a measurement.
{"material": "Fm-3m Na₂Se(111) on Aea2 Si₂CN₄(100)", "family": "junctions of semiconductors and insulators", "design": {"substrate": "Si2CN4", "film": "Na2Se", "fit": 1}, "method": "One abrupt interface between two stoichiometric slabs in vacuum, at 0 K, with the film strained to the substrate. Indices are on the axes of each space group's standard setting. Each crystal was relaxed beforehand in r²SCAN+rVV10 in VASP. The learned potential PET-MAD ranked its faces and endings, and with D3 chose the arrangement, and but for magnetic metals and some other magnets set the film's thinning and inner displacements and each slab's far face, which DFT holds as they are. r²SCAN+rVV10 in our DFT code (PAW, 480 eV, dipole correction) relaxed up to 6 Å on each side of the interface, and the same atoms of each slab alone, for up to three pairs of endings. The values are those of the pair with the highest work of separation less the cost of its two cuts, which is the potential's less what the bare slabs gain in DFT. Band edges are those of the unstrained bulk crystals in HSE06, plus any spin–orbit shift, lined up by the atoms' potentials in each slab's middle, and followed to the interface along any field there. The spin–orbit shifts of Na₂Se are from r²SCAN in VASP.", "check_against_measurements": {"summary": "The valence offsets were compared with published measurements on 103 pairs, whatever face was measured, and the conduction offsets on 40, many of them derived from measured gaps. They were 0.91 and 0.93 eV off (root mean square). Half of the valence offsets were within 0.38 eV, but 19 missed by over 1 eV, and the worst by 3.9 eV. Sorted afterwards, those with a face that is said to be made neutral by a partly filled plane, or with a warning of a field, did no better than predicting no change, and those with a gap of over 6 eV were about 1.2 eV off. The work and the dipole are unchecked. About a fifth of the library was added after this comparison: most of its magnets, ordered alloys and semimetals, every crystal of over 24 atoms, and those with Pr, Nd or a noble gas.", "properties": {"valence offset": {"bar": "missed, with a mean error in a change of 0.92 eV, against a bar of 0.35 and 1.76 for predicting no change", "least_change_taken_as_resolved": "0.95 eV"}, "conduction offset": {"bar": "missed, with a mean error in a change of 0.70 eV, against a bar of 0.35 and 1.42 for predicting no change", "least_change_taken_as_resolved": "0.95 eV"}}}, "known_limit": "Our DFT code often warns that a k-mesh, which is shifted off Γ, lacks the crystal's symmetry. For 107 bulk crystals with that warning, the HSE06 gaps were within 0.1 eV of VASP's. Its effect on the slabs is untested.", "warnings": ["Nothing tests how far the two crystals would react in time, or whether this interface could be grown. Other faces, endings or oxygen contents can give very different values."], "caution": "Some of these results are doubtful; see the notes after them.", "substrate": {"formula": "Si2CN4", "space_group": "Aea2", "lattice_lengths_A": [5.447, 13.937, 4.835], "face": "(100)", "cells_in_the_ending": 1, "outer_planes_before_relaxing": "SiN, CN₂ at 0.7 Å, SiN at 1.3 Å, SiN at 2.8 Å", "on_the_relaxed_bare_face": "each element's outermost atom lies at a depth of 0.0 Å for N, 0.4 Å for C and 0.5 Å for Si", "hse06_gap_eV": 5.76, "r2scan_rvv10_gap_without_spin_orbit_coupling_eV": 4.9, "spin_orbit_coupling_included": false, "bare_ionisation_energy_eV": 7.68, "bare_electron_affinity_eV": 1.92}, "film": {"formula": "Na2Se", "space_group": "Fm-3m", "lattice_lengths_A": [6.736, 6.736, 6.736], "face": "(111)", "cells_in_the_ending": 1, "outer_planes_before_relaxing": "Na, Se at 1.0 Å, Na at 1.9 Å", "on_the_relaxed_bare_face": "each element's outermost atom lies at a depth of 0.0 Å for Na and 0.8 Å for Se", "note": "The lattice lengths are the unstrained crystal's, and the bare levels the strained film's.", "hse06_gap_eV": 2.95, "r2scan_rvv10_gap_without_spin_orbit_coupling_eV": 2.66, "spin_orbit_coupling_included": true, "bare_ionisation_energy_eV": 4.6, "bare_electron_affinity_eV": 1.66}, "fit": "5 cells of Na₂Se(111) on 3 of Si₂CN₄(100), with [10-1] along [001], in 101.1 Å² and 222 atoms; the film is strained by +1.5% and +1.4% in the plane and −0.8% along its normal", "values": {"valence_offset_eV": 0.63, "conduction_offset_eV": -2.18, "work_of_separation_J_per_m2": 0.74, "shortest_distance_across_A": 2.21, "interface_dipole_eV": -2.45, "alignment": "straddling (type I), with the lower conduction edge in Na₂Se and the higher valence edge in Na₂Se"}, "standard_errors": {}, "definitions": {"valence_offset_eV": "The film's valence edge less the substrate's.", "conduction_offset_eV": "The film's conduction edge less the substrate's.", "work_of_separation_J_per_m2": "The energy to part the interface into two relaxed slabs, with the film still strained.", "shortest_distance_across_A": "The shortest distance between an atom of the substrate and one of the film.", "interface_dipole_eV": "How far joining raises the film's levels against the substrate's, from where a common vacuum level puts them."}, "search": ["the learned potential PET-MAD, with D3's dispersion, relaxed 32 placings, and has a work of separation of 0.81 J/m² for this one", "Si₂CN₄ ends, before relaxing and in one cell of its face, in SiN, CN₂ at 0.7 Å, SiN at 1.3 Å, SiN at 2.8 Å", "Na₂Se ends, before relaxing and in one cell of its face, in Na, Se at 1.0 Å, Na at 1.9 Å"], "other_endings": [], "bonding": "shortest distance across 2.21 Å (Na–N, the film's atom first); contacts within 1.17 times their covalent radii and 0.7 Å of both atoms' shortest: Na–N 9.9 per nm² at 2.21–2.57 Å, Se–Si 3.0 per nm² at 2.33–2.36 Å, Na–Si 5.9 per nm² at 2.85–3.03 Å", "structure": {"cell_A": [[4.835, 0.0, 0.0], [-2.418, 20.905, 0.0], [0.0, 0.0, 50.4]], "symbols": "N Si N C N Si N N Si N C N Si N N Si N C N Si N N Si N C N Si N N Si N C N Si N N Si N C N Si N N Si N C N Si N N Si N C N Si N N Si N C N Si N N Si N C N Si N N Si N C N Si N N Si N C N Si N N Si N C N Si N N Si N C N Si N N Si N C N Si N N Si N C N Si N N Si N C N Si N N Si N C N Si N N Si N C N Si N N Si N C N Si N N Si N C N Si N Na Se Na Na Se Na Na Se Na Na Se Na Na Se Na Na Se Na Na Se Na Na Se Na Na Se Na Na Se Na Na Se Na Na Se Na Na Se Na Na Se Na Na Se Na Na Se Na Na Se Na Na Se Na Na Se Na Na Se Na Na Se Na Na Se Na Na Se Na Na Se Na Na Se Na", "substrate_atoms": 147, "positions_from_the_learned_potential_A": [[-0.73, 16.62, 7.06], [2.61, 16.27, 7.56], [1.89, 14.77, 7.49], [2.13, 13.57, 7.52], [-0.15, 19.36, 7.55], [-0.02, 17.73, 8.08], [1.66, 17.43, 8.36], [-0.74, 17.68, 9.7], [2.42, 18.04, 9.82], [2.15, 19.7, 10.0], [-0.22, 13.9, 10.3], [-0.23, 15.07, 10.58], [0.0, 16.72, 10.92], [1.67, 17.13, 11.08], [-0.74, 17.1, 12.43], [2.42, 16.75, 12.59], [2.14, 15.13, 12.97], [2.18, 13.94, 13.11], [-0.27, 19.71, 13.26], [0.01, 18.09, 13.64], [1.68, 17.74, 13.79], [-0.74, 17.74, 15.16], [2.42, 18.09, 15.31], [2.14, 19.71, 15.7], [-0.24, 13.94, 15.84], [-0.27, 15.13, 15.98], [0.01, 16.75, 16.36], [1.68, 17.1, 16.52], [-0.74, 17.1, 17.88], [2.42, 16.75, 18.04], [2.14, 15.13, 18.42], [2.18, 13.94, 18.56], [-0.27, 19.71, 18.7], [0.01, 18.09, 19.09], [1.68, 17.74, 19.24], [-0.77, 17.74, 20.61], [2.39, 18.12, 20.76], [2.16, 19.77, 21.12], [-0.23, 13.98, 21.34], [-0.31, 15.15, 21.59], [-0.07, 16.81, 21.87], [1.61, 17.15, 21.96], [-0.85, 17.25, 23.38], [2.3, 16.9, 23.52], [2.24, 15.17, 23.86], [2.22, 13.99, 24.11], [-0.16, 19.89, 24.01], [-0.02, 18.22, 24.56], [1.55, 17.75, 24.73], [4.1, 2.68, 7.06], [2.61, 2.33, 7.56], [1.89, 0.84, 7.49], [-0.29, 20.54, 7.52], [-0.15, 5.42, 7.55], [-0.02, 3.79, 8.08], [1.66, 3.5, 8.36], [4.1, 3.74, 9.7], [2.42, 4.1, 9.82], [2.15, 5.76, 10.0], [2.2, 20.87, 10.3], [4.61, 1.13, 10.58], [0.0, 2.79, 10.92], [1.67, 3.19, 11.08], [4.1, 3.17, 12.43], [2.42, 2.82, 12.59], [2.14, 1.2, 12.97], [2.18, 0.0, 13.11], [-0.27, 5.77, 13.26], [0.01, 4.15, 13.64], [1.68, 3.8, 13.79], [4.1, 3.8, 15.16], [2.42, 4.15, 15.31], [2.14, 5.77, 15.7], [4.59, 0.0, 15.84], [4.56, 1.2, 15.98], [0.01, 2.82, 16.36], [1.68, 3.17, 16.52], [4.1, 3.17, 17.88], [2.42, 2.82, 18.04], [2.14, 1.2, 18.42], [2.18, 0.0, 18.56], [-0.27, 5.77, 18.7], [0.01, 4.15, 19.09], [1.68, 3.8, 19.24], [4.11, 3.78, 20.61], [2.45, 4.18, 20.73], [2.25, 5.84, 21.02], [4.61, 0.04, 21.38], [4.58, 1.21, 21.69], [0.03, 2.87, 21.88], [1.71, 3.23, 21.96], [4.14, 3.35, 23.41], [2.45, 3.07, 23.52], [2.11, 1.41, 23.97], [2.21, 0.2, 23.96], [0.03, 5.99, 23.29], [0.19, 4.57, 24.33], [1.75, 4.09, 24.63], [1.68, 9.65, 7.06], [0.19, 9.3, 7.56], [-0.53, 7.8, 7.49], [-0.29, 6.6, 7.52], [2.27, 12.39, 7.55], [2.4, 10.76, 8.08], [-0.75, 10.46, 8.36], [1.68, 10.71, 9.7], [0.0, 11.07, 9.82], [-0.27, 12.73, 10.0], [2.2, 6.93, 10.3], [2.19, 8.1, 10.58], [2.42, 9.76, 10.92], [-0.75, 10.16, 11.08], [1.68, 10.14, 12.43], [0.01, 9.78, 12.59], [-0.27, 8.16, 12.97], [-0.24, 6.97, 13.11], [2.14, 12.74, 13.26], [2.42, 11.12, 13.64], [-0.74, 10.77, 13.79], [1.68, 10.77, 15.16], [0.01, 11.12, 15.31], [-0.27, 12.74, 15.7], [2.18, 6.97, 15.84], [2.14, 8.16, 15.98], [2.42, 9.78, 16.36], [-0.74, 10.14, 16.52], [1.68, 10.14, 17.88], [0.01, 9.78, 18.04], [-0.27, 8.16, 18.42], [-0.24, 6.97, 18.56], [2.14, 12.74, 18.7], [2.42, 11.12, 19.09], [-0.74, 10.77, 19.24], [1.7, 10.77, 20.61], [0.03, 11.16, 20.73], [-0.22, 12.8, 21.11], [2.25, 7.01, 21.29], [2.18, 8.17, 21.63], [2.46, 9.83, 21.85], [-0.69, 10.16, 21.92], [1.74, 10.27, 23.36], [0.05, 10.0, 23.47], [-0.2, 8.31, 23.93], [-0.06, 7.16, 23.57], [2.17, 12.83, 24.48], [2.56, 11.13, 24.63], [-0.65, 10.91, 24.64], [0.87, 11.4, 43.34], [3.29, 12.8, 42.5], [3.29, 10.01, 41.5], [3.28, 12.8, 39.56], [3.28, 10.01, 38.61], [0.87, 11.41, 37.66], [3.28, 10.01, 35.7], [0.87, 11.4, 34.75], [3.28, 12.8, 33.8], [0.87, 11.4, 31.84], [3.28, 12.8, 30.89], [3.22, 9.98, 29.77], [2.84, 13.1, 28.06], [1.96, 10.52, 26.8], [0.17, 12.64, 25.75], [-1.55, 15.58, 43.34], [0.87, 16.98, 42.5], [0.88, 14.19, 41.5], [0.86, 16.98, 39.56], [0.87, 14.19, 38.61], [-1.55, 15.59, 37.66], [0.87, 14.19, 35.7], [-1.55, 15.59, 34.75], [0.87, 16.98, 33.8], [-1.55, 15.59, 31.84], [0.87, 16.98, 30.89], [0.77, 14.22, 30.09], [1.17, 17.26, 27.95], [0.42, 14.67, 27.41], [2.91, 15.8, 26.16], [0.87, 19.77, 43.34], [0.87, 0.25, 42.5], [-1.54, 18.37, 41.5], [0.86, 0.26, 39.56], [-1.55, 18.37, 38.61], [0.87, 19.77, 37.66], [-1.55, 18.37, 35.7], [0.87, 19.77, 34.75], [0.87, 0.26, 33.8], [0.87, 19.77, 31.84], [0.87, 0.25, 30.89], [-1.49, 18.34, 30.12], [1.28, 0.08, 28.11], [-0.91, 18.49, 26.72], [1.98, 20.05, 25.41], [0.87, 3.04, 43.34], [3.29, 4.44, 42.5], [3.29, 1.64, 41.5], [3.28, 4.44, 39.56], [3.28, 1.65, 38.61], [0.87, 3.04, 37.66], [3.28, 1.65, 35.7], [0.87, 3.04, 34.75], [3.28, 4.44, 33.8], [0.87, 3.04, 31.84], [3.28, 4.44, 30.89], [3.38, 1.61, 30.04], [2.98, 3.99, 27.91], [3.67, 1.34, 27.26], [1.15, 2.3, 26.03], [3.29, 7.22, 43.34], [0.87, 8.62, 42.5], [0.88, 5.82, 41.5], [0.86, 8.62, 39.56], [0.87, 5.83, 38.61], [3.28, 7.22, 37.66], [0.87, 5.83, 35.7], [3.28, 7.22, 34.75], [0.87, 8.62, 33.8], [3.28, 7.22, 31.84], [0.87, 8.62, 30.89], [0.78, 5.96, 29.83], [-0.42, 9.08, 26.29], [-0.25, 5.61, 26.42], [2.29, 6.41, 25.04]], "relaxed_positions_A": [[-0.73, 16.62, 7.06], [2.61, 16.27, 7.56], [1.89, 14.77, 7.49], [2.13, 13.57, 7.52], [-0.15, 19.36, 7.55], [-0.02, 17.73, 8.08], [1.66, 17.43, 8.36], [-0.74, 17.68, 9.7], [2.42, 18.04, 9.82], [2.15, 19.7, 10.0], [-0.22, 13.9, 10.3], [-0.23, 15.07, 10.58], [0.0, 16.72, 10.92], [1.67, 17.13, 11.08], [-0.74, 17.1, 12.43], [2.42, 16.75, 12.59], [2.14, 15.13, 12.97], [2.18, 13.94, 13.11], [-0.27, 19.71, 13.26], [0.01, 18.09, 13.64], [1.68, 17.74, 13.79], [-0.74, 17.74, 15.16], [2.42, 18.09, 15.31], [2.14, 19.71, 15.7], [-0.24, 13.94, 15.84], [-0.27, 15.13, 15.98], [0.01, 16.75, 16.36], [1.68, 17.1, 16.52], [-0.74, 17.1, 17.88], [2.42, 16.75, 18.04], [2.14, 15.13, 18.42], [2.18, 13.94, 18.56], [-0.27, 19.71, 18.7], [0.01, 18.09, 19.09], [1.68, 17.74, 19.24], [-0.77, 17.75, 20.61], [2.39, 18.12, 20.76], [2.15, 19.77, 21.1], [-0.25, 13.98, 21.34], [-0.33, 15.16, 21.6], [-0.07, 16.81, 21.88], [1.61, 17.15, 21.96], [-0.86, 17.25, 23.39], [2.3, 16.89, 23.53], [2.22, 15.18, 23.87], [2.22, 13.99, 24.11], [-0.16, 19.89, 24.0], [-0.03, 18.23, 24.57], [1.55, 17.76, 24.73], [4.1, 2.68, 7.06], [2.61, 2.33, 7.56], [1.89, 0.84, 7.49], [-0.29, 20.54, 7.52], [-0.15, 5.42, 7.55], [-0.02, 3.79, 8.08], [1.66, 3.5, 8.36], [4.1, 3.74, 9.7], [2.42, 4.1, 9.82], [2.15, 5.76, 10.0], [2.2, 20.87, 10.3], [4.61, 1.13, 10.58], [0.0, 2.79, 10.92], [1.67, 3.19, 11.08], [4.1, 3.17, 12.43], [2.42, 2.82, 12.59], [2.14, 1.2, 12.97], [2.18, 0.0, 13.11], [-0.27, 5.77, 13.26], [0.01, 4.15, 13.64], [1.68, 3.8, 13.79], [4.1, 3.8, 15.16], [2.42, 4.15, 15.31], [2.14, 5.77, 15.7], [4.59, 0.0, 15.84], [4.56, 1.2, 15.98], [0.01, 2.82, 16.36], [1.68, 3.17, 16.52], [4.1, 3.17, 17.88], [2.42, 2.82, 18.04], [2.14, 1.2, 18.42], [2.18, 0.0, 18.56], [-0.27, 5.77, 18.7], [0.01, 4.15, 19.09], [1.68, 3.8, 19.24], [4.11, 3.78, 20.61], [2.45, 4.18, 20.73], [2.25, 5.84, 21.01], [4.6, 0.04, 21.38], [4.57, 1.21, 21.68], [0.03, 2.88, 21.89], [1.71, 3.24, 21.96], [4.14, 3.35, 23.41], [2.45, 3.06, 23.53], [2.11, 1.4, 23.96], [2.2, 0.19, 23.95], [0.05, 5.99, 23.3], [0.19, 4.57, 24.34], [1.75, 4.08, 24.64], [1.68, 9.65, 7.06], [0.19, 9.3, 7.56], [-0.53, 7.8, 7.49], [-0.29, 6.6, 7.52], [2.27, 12.39, 7.55], [2.4, 10.76, 8.08], [-0.75, 10.46, 8.36], [1.68, 10.71, 9.7], [0.0, 11.07, 9.82], [-0.27, 12.73, 10.0], [2.2, 6.93, 10.3], [2.19, 8.1, 10.58], [2.42, 9.76, 10.92], [-0.75, 10.16, 11.08], [1.68, 10.14, 12.43], [0.01, 9.78, 12.59], [-0.27, 8.16, 12.97], [-0.24, 6.97, 13.11], [2.14, 12.74, 13.26], [2.42, 11.12, 13.64], [-0.74, 10.77, 13.79], [1.68, 10.77, 15.16], [0.01, 11.12, 15.31], [-0.27, 12.74, 15.7], [2.18, 6.97, 15.84], [2.14, 8.16, 15.98], [2.42, 9.78, 16.36], [-0.74, 10.14, 16.52], [1.68, 10.14, 17.88], [0.01, 9.78, 18.04], [-0.27, 8.16, 18.42], [-0.24, 6.97, 18.56], [2.14, 12.74, 18.7], [2.42, 11.12, 19.09], [-0.74, 10.77, 19.24], [1.7, 10.77, 20.61], [0.03, 11.16, 20.74], [-0.22, 12.8, 21.1], [2.24, 7.01, 21.29], [2.17, 8.18, 21.61], [2.46, 9.84, 21.85], [-0.69, 10.16, 21.92], [1.74, 10.26, 23.36], [0.05, 9.99, 23.47], [-0.23, 8.31, 23.92], [-0.06, 7.17, 23.56], [2.19, 12.82, 24.45], [2.56, 11.13, 24.64], [-0.64, 10.9, 24.64], [0.86, 11.41, 43.39], [3.28, 12.8, 42.56], [3.29, 10.01, 41.55], [3.27, 12.81, 39.62], [3.28, 10.02, 38.66], [0.86, 11.41, 37.71], [3.28, 10.02, 35.76], [0.86, 11.41, 34.81], [3.28, 12.8, 33.85], [0.86, 11.41, 31.9], [3.28, 12.8, 30.95], [3.22, 9.99, 29.83], [2.88, 13.09, 28.1], [1.96, 10.52, 26.81], [0.17, 12.67, 25.7], [-1.55, 15.59, 43.39], [0.86, 16.98, 42.56], [0.87, 14.19, 41.55], [0.85, 16.99, 39.62], [0.86, 14.2, 38.66], [-1.56, 15.59, 37.71], [0.86, 14.2, 35.76], [-1.56, 15.59, 34.81], [0.86, 16.99, 33.85], [-1.56, 15.59, 31.9], [0.86, 16.98, 30.95], [0.77, 14.22, 30.12], [1.17, 17.26, 27.97], [0.49, 14.65, 27.41], [2.97, 15.77, 26.19], [0.86, 19.77, 43.39], [0.86, 0.26, 42.56], [-1.55, 18.37, 41.55], [0.85, 0.26, 39.62], [-1.56, 18.38, 38.66], [0.86, 19.77, 37.71], [-1.56, 18.38, 35.76], [0.86, 19.77, 34.81], [0.86, 0.26, 33.85], [0.86, 19.77, 31.9], [0.86, 0.26, 30.95], [-1.5, 18.35, 30.17], [1.24, 0.08, 28.15], [-0.92, 18.48, 26.73], [1.97, 20.07, 25.44], [0.86, 3.05, 43.39], [3.28, 4.44, 42.56], [3.29, 1.65, 41.55], [3.27, 4.44, 39.62], [3.28, 1.65, 38.66], [0.86, 3.05, 37.71], [3.28, 1.65, 35.76], [0.86, 3.05, 34.81], [3.28, 4.44, 33.85], [0.86, 3.05, 31.9], [3.28, 4.44, 30.95], [3.37, 1.61, 30.07], [3.03, 4.0, 27.96], [3.63, 1.33, 27.27], [1.13, 2.3, 26.06], [3.28, 7.23, 43.39], [0.86, 8.62, 42.56], [0.87, 5.83, 41.55], [0.85, 8.63, 39.62], [0.86, 5.83, 38.66], [3.28, 7.23, 37.71], [0.86, 5.84, 35.76], [3.28, 7.23, 34.81], [0.86, 8.62, 33.85], [3.28, 7.23, 31.9], [0.86, 8.62, 30.95], [0.78, 5.96, 29.91], [-0.41, 9.08, 26.32], [-0.26, 5.61, 26.41], [2.3, 6.42, 24.99]], "largest_force_eV_per_A": 0.077}, "notes_on_the_results": {"warnings": ["The joined cell has rearranged, moving an atom of Na in Na₂Se by 2.2 Å, and another search could end elsewhere."]}, "run_times": ["structure search with the learned potential PET-MAD and D3 (222 atoms): 522 s on 16 vCPUs (Intel Xeon).", "r²SCAN+rVV10 potentials and edges of a bulk crystal in our DFT code, 2 runs (3 to 14 atoms): 4 to 5 s each on 16 vCPUs (AMD EPYC).", "HSE06 band edges of a bulk crystal in our DFT code, 2 runs (3 to 14 atoms): 5 to 16 s each on 16 vCPUs (AMD EPYC).", "r²SCAN+rVV10 relaxation of a slab in our DFT code, 3 runs (75 to 222 atoms): 56 to 364 s each on 16 vCPUs (AMD EPYC, Intel Xeon).", "r²SCAN+rVV10 single point of a slab in our DFT code, 3 runs (75 to 222 atoms): 64 to 270 s each on 16 vCPUs (AMD EPYC).", "HSE06 band edges of Si₂CN₄, at listed points and over the zone, in our DFT code (14 atoms): 15 s on 16 vCPUs (Intel Xeon).", "HSE06 band edges of Na₂Se, at listed points and over the zone, in our DFT code (3 atoms): 10 s on 16 vCPUs (AMD EPYC)."]}